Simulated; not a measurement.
{"material": "Immm RbO(001) on Pnnm In₄Se₃(010)", "family": "junctions of semiconductors and insulators", "design": {"substrate": "In4Se3", "film": "RbO", "fit": 1}, "method": "One abrupt interface between two stoichiometric slabs in vacuum, at 0 K, with the film strained to the substrate. Indices are on the axes of each space group's standard setting. Each crystal was relaxed beforehand in r²SCAN+rVV10 in VASP. The learned potential PET-MAD ranked its faces and endings, and with D3 chose the arrangement, and but for magnetic metals and some other magnets set the film's thinning and inner displacements and each slab's far face, which DFT holds as they are. r²SCAN+rVV10 in our DFT code (PAW, 480 eV, dipole correction) relaxed up to 6 Å on each side of the interface, and the same atoms of each slab alone, for up to three pairs of endings. The values are those of the pair with the highest work of separation less the cost of its two cuts, which is the potential's less what the bare slabs gain in DFT. Band edges are those of the unstrained bulk crystals in HSE06, plus any spin–orbit shift from r²SCAN in VASP, lined up by the atoms' potentials in each slab's middle, and followed to the interface along any field there.", "check_against_measurements": {"summary": "The valence offsets were compared with published measurements on 103 pairs, whatever face was measured, and the conduction offsets on 40, many of them derived from measured gaps. They were 0.91 and 0.93 eV off (root mean square). Half of the valence offsets were within 0.38 eV, but 19 missed by over 1 eV, and the worst by 3.9 eV. Sorted afterwards, those with a face that is said to be made neutral by a partly filled plane, or with a warning of a field, did no better than predicting no change, and those with a gap of over 6 eV were about 1.2 eV off. The work and the dipole are unchecked. About a fifth of the library was added after this comparison: most of its magnets, ordered alloys and semimetals, every crystal of over 24 atoms, and those with Pr, Nd or a noble gas.", "properties": {"valence offset": {"bar": "missed, with a mean error in a change of 0.92 eV, against a bar of 0.35 and 1.76 for predicting no change", "least_change_taken_as_resolved": "0.95 eV"}, "conduction offset": {"bar": "missed, with a mean error in a change of 0.70 eV, against a bar of 0.35 and 1.42 for predicting no change", "least_change_taken_as_resolved": "0.95 eV"}}}, "known_limit": "Our DFT code often warns that a k-mesh, which is shifted off Γ, lacks the crystal's symmetry. For 107 bulk crystals with that warning, the HSE06 gaps were within 0.1 eV of VASP's. Its effect on the slabs is untested.", "warnings": ["Only those faces of In₄Se₃ that have small cells were tried, so it may have one of lower energy.", "Nothing tests how far the two crystals would react in time, or whether this interface could be grown. Other faces, endings or oxygen contents can give very different values."], "caution": "Some of these results are doubtful; see the notes after them.", "substrate": {"formula": "In4Se3", "space_group": "Pnnm", "lattice_lengths_A": [12.372, 15.444, 4.085], "face": "(010)", "cells_in_the_ending": 1, "outer_planes_before_relaxing": "InSe, In at 1.7 Å, Se at 2.6 Å", "on_the_relaxed_bare_face": "each element's outermost atom lies at a depth of 0.0 Å for Se and 0.4 Å for In", "hse06_gap_eV": 0.62, "r2scan_rvv10_gap_without_spin_orbit_coupling_eV": 0.45, "spin_orbit_coupling_included": true, "bare_ionisation_energy_eV": 4.86, "bare_electron_affinity_eV": 4.24}, "film": {"formula": "RbO", "space_group": "Immm", "lattice_lengths_A": [4.14, 5.951, 7.025], "face": "(001)", "cells_in_the_ending": 1, "outer_planes_before_relaxing": "Rb, O₂ at 1.7 Å (the cut goes through a plane of Rb₂, and leaves it partly filled, with Rb)", "on_the_relaxed_bare_face": "each element's outermost atom lies at a depth of 0.0 Å for Rb and 1.5 Å for O", "note": "The lattice lengths are the unstrained crystal's, and the bare levels the strained film's.", "hse06_gap_eV": 3.5, "r2scan_rvv10_gap_without_spin_orbit_coupling_eV": 2.21, "spin_orbit_coupling_included": true, "bare_ionisation_energy_eV": 2.14, "bare_electron_affinity_eV": -1.36}, "fit": "2 cells of RbO(001) on 1 of In₄Se₃(010), with [100] along [001], in 50.5 Å² and 90 atoms; the film is strained by +4.0% and −1.3% in the plane and −0.8% along its normal", "values": {"valence_offset_eV": 0.07, "conduction_offset_eV": 2.95, "work_of_separation_J_per_m2": 0.27, "shortest_distance_across_A": 3.59, "interface_dipole_eV": -2.65, "alignment": "between types I and II, as the two valence edges are nearly level"}, "standard_errors": {"valence_offset_eV": 0.2, "conduction_offset_eV": 0.2, "interface_dipole_eV": 0.2}, "definitions": {"valence_offset_eV": "The film's valence edge less the substrate's.", "conduction_offset_eV": "The film's conduction edge less the substrate's.", "work_of_separation_J_per_m2": "The energy to part the interface into two relaxed slabs, with the film still strained.", "shortest_distance_across_A": "The shortest distance between an atom of the substrate and one of the film.", "interface_dipole_eV": "How far joining raises the film's levels against the substrate's, from where a common vacuum level puts them.", "standard_errors": "Rough allowances for tied endings, a field in a slab, charge in r²SCAN's bands or a semimetal's gap on the k-mesh. They aren't statistical, and leave out the method's own error."}, "search": ["the learned potential PET-MAD, with D3's dispersion, relaxed 32 placings, and has a work of separation of 0.41 J/m² for this one", "In₄Se₃ ends, before relaxing and in one cell of its face, in InSe, In at 1.7 Å, Se at 2.6 Å", "RbO ends, before relaxing and in one cell of its face, in Rb, O₂ at 1.7 Å (the cut goes through a plane of Rb₂, and leaves it partly filled, with Rb)"], "other_endings": [], "bonding": "shortest distance across 3.59 Å (Rb–Se, the film's atom first); contacts within 1.17 times their covalent radii and 0.7 Å of both atoms' shortest: Rb–Se 4.0 per nm² at 3.59–3.60 Å, Rb–In 4.0 per nm² at 3.99–4.00 Å", "structure": {"cell_A": [[4.085, 0.0, 0.0], [0.0, 12.372, 0.0], [0.0, 0.0, 61.44]], "symbols": "In Se In Se In In Se Se In In Se In Se In In Se In Se In In Se Se In In Se In Se In In Se In Se In In Se Se In In Se In Se In Rb O O Rb Rb O O Rb Rb O O Rb Rb O O Rb Rb O O Rb Rb O O Rb Rb O O Rb Rb O O Rb Rb O O Rb Rb O O Rb Rb O O Rb Rb O O Rb", "substrate_atoms": 42, "positions_from_the_learned_potential_A": [[4.08, 11.02, 6.98], [4.08, 8.15, 6.61], [2.04, 7.89, 8.24], [2.04, 10.44, 9.28], [2.05, 6.51, 10.65], [4.08, 10.43, 11.11], [2.05, 1.74, 11.14], [0.01, 7.88, 11.9], [2.04, 4.15, 12.19], [0.01, 0.52, 12.43], [0.0, 4.32, 13.94], [2.04, 7.49, 14.3], [2.04, 10.44, 14.3], [0.0, 1.78, 14.9], [0.0, 10.59, 15.97], [2.04, 1.93, 16.57], [2.04, 4.88, 16.58], [0.0, 8.05, 16.94], [0.0, 12.06, 18.33], [2.04, 8.18, 18.69], [0.0, 4.46, 18.97], [2.04, 10.65, 19.63], [0.0, 1.99, 19.9], [2.04, 5.87, 20.27], [2.04, 1.87, 21.66], [0.0, 11.07, 22.02], [0.0, 8.11, 22.03], [2.04, 4.41, 22.62], [2.04, 7.97, 23.7], [0.0, 4.26, 24.29], [0.0, 1.3, 24.3], [2.04, 10.51, 24.66], [2.04, 6.78, 26.19], [4.08, 10.32, 26.4], [2.05, 1.69, 26.74], [4.08, 7.95, 27.53], [2.03, 4.27, 27.43], [0.01, 0.29, 27.92], [4.07, 4.31, 29.38], [4.07, 1.73, 30.3], [2.03, 2.01, 31.97], [2.02, 4.86, 31.46], [2.04, 3.52, 54.83], [4.08, 10.47, 53.23], [4.08, 2.77, 53.23], [2.04, 3.53, 51.5], [0.0, 0.43, 51.7], [2.05, 1.19, 49.88], [2.05, 12.05, 49.87], [0.01, 0.44, 48.15], [2.05, 3.53, 48.13], [0.01, 10.47, 46.4], [0.0, 2.78, 46.4], [2.05, 3.53, 44.67], [0.01, 0.44, 44.65], [2.05, 1.19, 42.92], [2.05, 12.05, 42.92], [0.01, 0.44, 41.18], [2.05, 3.53, 41.16], [0.0, 10.45, 39.47], [0.0, 2.79, 39.47], [2.04, 3.54, 37.58], [4.06, 0.43, 37.85], [2.02, 1.18, 36.2], [2.02, 12.07, 36.16], [4.06, 0.52, 34.47], [2.04, 9.71, 54.83], [4.08, 4.28, 53.23], [4.08, 8.96, 53.23], [2.04, 9.72, 51.5], [0.0, 6.62, 51.7], [2.05, 7.37, 49.88], [2.05, 5.86, 49.87], [0.01, 6.62, 48.15], [2.05, 9.72, 48.13], [0.01, 4.28, 46.4], [0.0, 8.96, 46.4], [2.05, 9.72, 44.67], [0.01, 6.62, 44.65], [2.05, 7.38, 42.92], [2.05, 5.87, 42.92], [0.01, 6.62, 41.18], [2.05, 9.72, 41.16], [0.0, 4.29, 39.47], [4.08, 8.95, 39.47], [2.04, 9.72, 37.59], [4.05, 6.63, 37.79], [2.01, 7.38, 36.09], [2.01, 5.89, 36.08], [4.05, 6.64, 34.41]], "relaxed_positions_A": [[4.08, 11.02, 6.98], [4.08, 8.15, 6.61], [2.04, 7.89, 8.24], [2.04, 10.44, 9.28], [2.05, 6.51, 10.65], [4.08, 10.43, 11.11], [2.05, 1.74, 11.14], [0.01, 7.88, 11.9], [2.04, 4.15, 12.19], [0.01, 0.52, 12.43], [0.0, 4.32, 13.94], [2.04, 7.49, 14.3], [2.04, 10.44, 14.3], [0.0, 1.78, 14.9], [0.0, 10.59, 15.97], [2.04, 1.93, 16.57], [2.04, 4.88, 16.58], [0.0, 8.05, 16.94], [0.0, 12.06, 18.33], [2.04, 8.18, 18.69], [0.0, 4.46, 18.97], [2.04, 10.65, 19.63], [0.0, 1.99, 19.9], [2.04, 5.87, 20.27], [2.04, 1.87, 21.66], [0.0, 11.07, 22.02], [0.0, 8.11, 22.03], [2.04, 4.41, 22.62], [2.04, 7.97, 23.7], [0.0, 4.26, 24.29], [0.0, 1.3, 24.3], [2.04, 10.51, 24.66], [2.04, 6.76, 26.19], [4.08, 10.32, 26.4], [2.04, 1.7, 26.72], [4.08, 7.96, 27.52], [2.03, 4.26, 27.46], [-0.0, 0.3, 27.92], [4.07, 4.33, 29.39], [4.07, 1.75, 30.28], [2.03, 2.01, 31.95], [2.03, 4.85, 31.52], [2.03, 3.52, 54.84], [4.08, 10.47, 53.24], [4.08, 2.77, 53.24], [2.04, 3.53, 51.51], [-0.0, 0.43, 51.71], [2.04, 1.18, 49.89], [2.04, 12.05, 49.88], [0.0, 0.43, 48.16], [2.04, 3.53, 48.14], [0.0, 10.47, 46.41], [-0.0, 2.77, 46.41], [2.04, 3.53, 44.68], [0.0, 0.43, 44.66], [2.05, 1.19, 42.93], [2.04, 12.05, 42.93], [0.0, 0.43, 41.19], [2.04, 3.53, 41.17], [-0.0, 10.45, 39.46], [-0.0, 2.79, 39.46], [2.04, 3.53, 37.58], [4.06, 0.42, 37.87], [2.02, 1.17, 36.2], [2.02, 12.07, 36.16], [4.06, 0.51, 34.5], [2.03, 9.7, 54.84], [4.08, 4.28, 53.24], [4.08, 8.95, 53.24], [2.04, 9.71, 51.51], [-0.0, 6.62, 51.71], [2.04, 7.37, 49.89], [2.04, 5.86, 49.88], [0.0, 6.62, 48.16], [2.04, 9.71, 48.14], [0.0, 4.28, 46.41], [-0.0, 8.96, 46.41], [2.04, 9.71, 44.68], [0.0, 6.62, 44.66], [2.05, 7.37, 42.93], [2.04, 5.86, 42.93], [0.0, 6.62, 41.19], [2.04, 9.71, 41.17], [-0.0, 4.28, 39.46], [4.08, 8.96, 39.46], [2.04, 9.71, 37.59], [4.06, 6.62, 37.82], [2.01, 7.37, 36.1], [2.01, 5.89, 36.1], [4.06, 6.64, 34.45]], "largest_force_eV_per_A": 0.045}, "notes_on_the_results": {"warnings": ["Alone, the slab of RbO has states deep in its gap, as a face that isn't fully reconstructed does. Its bare levels, the dipole and the work may therefore be far from a real surface's, and so may the line-up where the crystals hardly bond.", "In r²SCAN's narrower gaps the two crystals' bands overlap, so charge that passes between them may make the offsets too small."]}, "run_times": ["structure search with the learned potential PET-MAD and D3 (90 atoms): 123 s on 16 vCPUs (AMD EPYC).", "r²SCAN+rVV10 potentials and edges of a bulk crystal in our DFT code, 2 runs (4 to 28 atoms): 5 to 11 s each on 16 vCPUs (AMD EPYC).", "HSE06 band edges of a bulk crystal in our DFT code (28 atoms): 13 s on 60 vCPUs (AMD EPYC).", "HSE06 band edges of a bulk crystal in our DFT code (4 atoms): 6 s on 16 vCPUs (AMD EPYC).", "r²SCAN+rVV10 relaxation of a slab in our DFT code, 2 runs (48 to 90 atoms): 236 to 3,995 s each on 16 vCPUs (Intel Xeon).", "r²SCAN+rVV10 single point of a slab in our DFT code, 2 runs (48 to 90 atoms): 138 to 1,197 s each on 16 vCPUs (Intel Xeon).", "r²SCAN+rVV10 relaxation of a slab in our DFT code (42 atoms): 56 s on 16 vCPUs (AMD EPYC).", "r²SCAN+rVV10 single point of a slab in our DFT code (42 atoms): 30 s on 16 vCPUs (AMD EPYC)."]}